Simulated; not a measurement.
{"material": "C2/m As₂Te₃(201) on P4₂/nmc HfO₂(001)", "family": "junctions of semiconductors and insulators", "design": {"substrate": "HfO2 P4_2/nmc", "film": "As2Te3", "fit": 1}, "method": "One abrupt interface between two stoichiometric slabs in vacuum, at 0 K, with the film strained to the substrate. Indices are on the axes of each space group's standard setting. Each crystal was relaxed beforehand in r²SCAN+rVV10 in VASP. The learned potential PET-MAD ranked its faces and endings, and with D3 chose the arrangement, and but for magnetic metals and some other magnets set the film's thinning and inner displacements and each slab's far face, which DFT holds as they are. r²SCAN+rVV10 in our DFT code (PAW, 480 eV, dipole correction) relaxed up to 6 Å on each side of the interface, and the same atoms of each slab alone, for up to three pairs of endings. The values are those of the pair with the highest work of separation less the cost of its two cuts, which is the potential's less what the bare slabs gain in DFT. Band edges are those of the unstrained bulk crystals in HSE06, plus any spin–orbit shift from r²SCAN in VASP, lined up by the atoms' potentials in each slab's middle, and followed to the interface along any field there.", "check_against_measurements": {"summary": "The valence offsets were compared with published measurements on 103 pairs, whatever face was measured, and the conduction offsets on 40, many of them derived from measured gaps. They were 0.91 and 0.93 eV off (root mean square). Half of the valence offsets were within 0.38 eV, but 19 missed by over 1 eV, and the worst by 3.9 eV. Sorted afterwards, those with a face that is said to be made neutral by a partly filled plane, or with a warning of a field, did no better than predicting no change, and those with a gap of over 6 eV were about 1.2 eV off. The work and the dipole are unchecked. About a fifth of the library was added after this comparison: most of its magnets, ordered alloys and semimetals, every crystal of over 24 atoms, and those with Pr, Nd or a noble gas.", "properties": {"valence offset": {"bar": "missed, with a mean error in a change of 0.92 eV, against a bar of 0.35 and 1.76 for predicting no change", "least_change_taken_as_resolved": "0.95 eV"}, "conduction offset": {"bar": "missed, with a mean error in a change of 0.70 eV, against a bar of 0.35 and 1.42 for predicting no change", "least_change_taken_as_resolved": "0.95 eV"}}}, "known_limit": "Our DFT code often warns that a k-mesh, which is shifted off Γ, lacks the crystal's symmetry. For 107 bulk crystals with that warning, the HSE06 gaps were within 0.1 eV of VASP's. Its effect on the slabs is untested.", "warnings": ["Spin–orbit coupling may close or invert As₂Te₃'s gap, which these edges don't allow for, so they may be out by a few tenths of an eV.", "Nothing tests how far the two crystals would react in time, or whether this interface could be grown. Other faces, endings or oxygen contents can give very different values."], "substrate": {"formula": "HfO2", "space_group": "P4_2/nmc", "lattice_lengths_A": [3.564, 3.564, 5.152], "face": "(001)", "cells_in_the_ending": 1, "outer_planes_before_relaxing": "O, Hf at 1.0 Å, O at 2.1 Å, O at 2.6 Å", "on_the_relaxed_bare_face": "each element's outermost atom lies at a depth of 0.0 Å for O and 0.9 Å for Hf", "hse06_gap_eV": 6.3, "r2scan_rvv10_gap_without_spin_orbit_coupling_eV": 5.16, "spin_orbit_coupling_included": true, "bare_ionisation_energy_eV": 9.05, "bare_electron_affinity_eV": 2.75}, "film": {"formula": "As2Te3", "space_group": "C2/m", "lattice_lengths_A": [14.653, 4.022, 10.022], "face": "(201)", "cells_in_the_ending": 1, "outer_planes_before_relaxing": "Te, Te at 0.6 Å, AsTe at 1.3 Å, As at 1.9 Å", "on_the_relaxed_bare_face": "each element's outermost atom lies at a depth of 0.0 Å for Te and 1.4 Å for As", "note": "The lattice lengths are the unstrained crystal's, and the bare levels the strained film's.", "hse06_gap_eV": 0.67, "r2scan_rvv10_gap_without_spin_orbit_coupling_eV": 0.57, "spin_orbit_coupling_included": true, "bare_ionisation_energy_eV": 4.97, "bare_electron_affinity_eV": 4.31}, "fit": "2 cells of As₂Te₃(201) on 8 of HfO₂(001), with [010] along [120], in 101.6 Å² and 248 atoms; the film is strained by +0.6% and −2.5% in the plane and +1.5% along its normal", "values": {"valence_offset_eV": 3.61, "conduction_offset_eV": -2.03, "work_of_separation_J_per_m2": 0.29, "shortest_distance_across_A": 2.84, "interface_dipole_eV": -0.47, "alignment": "straddling (type I), with the lower conduction edge in As₂Te₃ and the higher valence edge in As₂Te₃"}, "standard_errors": {}, "definitions": {"valence_offset_eV": "The film's valence edge less the substrate's.", "conduction_offset_eV": "The film's conduction edge less the substrate's.", "work_of_separation_J_per_m2": "The energy to part the interface into two relaxed slabs, with the film still strained.", "shortest_distance_across_A": "The shortest distance between an atom of the substrate and one of the film.", "interface_dipole_eV": "How far joining raises the film's levels against the substrate's, from where a common vacuum level puts them."}, "search": ["the learned potential PET-MAD, with D3's dispersion, relaxed 32 placings, and has a work of separation of 0.32 J/m² for this one", "HfO₂ ends, before relaxing and in one cell of its face, in O, Hf at 1.0 Å, O at 2.1 Å, O at 2.6 Å", "As₂Te₃ ends, before relaxing and in one cell of its face, in Te, Te at 0.6 Å, AsTe at 1.3 Å, As at 1.9 Å"], "other_endings": [], "bonding": "shortest distance across 2.84 Å (Te–O, the film's atom first); contacts within 1.17 times their covalent radii and 0.7 Å of both atoms' shortest: Te–Hf 2.0 per nm² at 3.30–3.36 Å", "structure": {"cell_A": [[3.564, 7.128, 0.0], [-10.693, 7.128, 0.0], [0.0, 0.0, 56.0]], "symbols": "O Hf O O Hf O O Hf O O Hf O O Hf O O Hf O O Hf O O Hf O O Hf O O Hf O O Hf O O Hf O O Hf O O Hf O O Hf O O Hf O O Hf O O Hf O O Hf O O Hf O O Hf O O Hf O O Hf O O Hf O O Hf O O Hf O O Hf O O Hf O O Hf O O Hf O O Hf O O Hf O O Hf O O Hf O O Hf O O Hf O O Hf O O Hf O O Hf O O Hf O O Hf O O Hf O O Hf O O Hf O O Hf O O Hf O O Hf O O Hf O O Hf O O Hf O O Hf O O Hf O O Hf O O Hf O O Hf O O Hf O Te Te As Te As As Te As Te Te Te Te As Te As As Te As Te Te Te Te As Te As As Te As Te Te Te Te As Te As As Te As Te Te Te Te As Te As As Te As Te Te Te Te As Te As As Te As Te Te Te Te As Te As As Te As Te Te Te Te As Te As As Te As Te Te", "substrate_atoms": 168, "positions_from_the_learned_potential_A": [[-5.37, 7.14, 7.39], [-5.37, 8.92, 8.33], [-7.15, 8.92, 9.27], [-5.37, 7.14, 10.0], [-7.15, 7.13, 10.97], [-7.13, 8.91, 11.97], [-5.34, 7.13, 12.57], [-5.35, 8.91, 13.58], [-7.13, 8.91, 14.62], [-5.35, 7.13, 15.12], [-7.13, 7.13, 16.16], [-7.13, 8.91, 17.19], [-5.35, 7.13, 17.69], [-5.35, 8.91, 18.73], [-7.13, 8.94, 19.75], [-5.35, 7.16, 20.34], [-7.12, 7.16, 21.31], [-7.28, 8.95, 22.28], [-5.66, 7.15, 23.1], [-5.94, 8.95, 23.98], [-7.66, 8.91, 24.94], [-5.37, 10.7, 7.39], [-5.37, 12.48, 8.33], [-7.15, 12.48, 9.27], [-5.37, 10.7, 10.0], [-7.15, 10.69, 10.97], [-7.13, 12.48, 11.97], [-5.34, 10.69, 12.57], [-5.35, 12.47, 13.58], [-7.13, 12.47, 14.62], [-5.35, 10.69, 15.12], [-7.13, 10.69, 16.16], [-7.13, 12.47, 17.19], [-5.35, 10.69, 17.69], [-5.35, 12.47, 18.73], [-7.12, 12.5, 19.76], [-5.36, 10.74, 20.33], [-7.12, 10.74, 21.32], [-7.54, 12.5, 22.28], [-5.66, 10.74, 23.08], [-5.27, 12.51, 23.98], [-7.09, 12.45, 24.89], [-1.81, 3.57, 7.39], [-1.8, 5.35, 8.33], [-3.59, 5.36, 9.27], [-1.8, 3.57, 10.0], [-3.59, 3.56, 10.97], [-3.57, 5.35, 11.97], [-1.78, 3.56, 12.57], [-1.78, 5.35, 13.58], [-3.56, 5.35, 14.62], [-1.78, 3.56, 15.12], [-3.56, 3.56, 16.16], [-3.56, 5.35, 17.19], [-1.78, 3.56, 17.69], [-1.78, 5.35, 18.73], [-3.56, 5.37, 19.77], [-1.79, 3.59, 20.33], [-3.56, 3.58, 21.31], [-3.91, 5.36, 22.29], [-2.15, 3.57, 23.08], [-1.8, 5.35, 23.97], [-3.6, 5.36, 24.97], [-1.81, 7.14, 7.39], [-1.8, 8.92, 8.33], [-3.59, 8.92, 9.27], [-1.8, 7.14, 10.0], [-3.59, 7.13, 10.97], [-3.57, 8.91, 11.97], [-1.78, 7.13, 12.57], [-1.78, 8.91, 13.58], [-3.56, 8.91, 14.62], [-1.78, 7.13, 15.12], [-3.56, 7.13, 16.16], [-3.56, 8.91, 17.19], [-1.78, 7.13, 17.69], [-1.78, 8.91, 18.73], [-3.57, 8.95, 19.76], [-1.8, 7.17, 20.35], [-3.57, 7.14, 21.33], [-3.77, 8.94, 22.3], [-2.15, 7.15, 23.13], [-2.43, 8.94, 24.02], [-4.16, 8.96, 24.99], [-1.81, 10.7, 7.39], [-5.37, 5.35, 8.33], [-7.15, 5.36, 9.27], [-1.8, 10.7, 10.0], [-3.59, 10.69, 10.97], [-7.13, 5.35, 11.97], [-5.34, 3.56, 12.57], [-5.35, 5.35, 13.58], [-7.13, 5.35, 14.62], [-5.35, 3.56, 15.12], [-3.56, 10.69, 16.16], [-7.13, 5.35, 17.19], [-5.35, 3.56, 17.69], [-5.35, 5.35, 18.73], [-7.12, 5.38, 19.76], [-5.37, 3.6, 20.34], [-3.57, 10.73, 21.32], [-7.47, 5.39, 22.29], [-2.14, 10.72, 23.1], [-5.33, 5.37, 23.99], [-7.11, 5.37, 24.98], [-8.94, 7.14, 7.39], [-8.93, 8.92, 8.33], [-0.02, 1.79, 9.27], [-8.93, 7.14, 10.0], [3.54, 7.13, 10.97], [-0.0, 1.78, 11.97], [-8.91, 7.13, 12.57], [-8.91, 8.91, 13.58], [0.0, 1.78, 14.62], [-8.91, 7.13, 15.12], [0.0, 0.0, 16.16], [0.0, 1.78, 17.19], [-8.91, 7.13, 17.69], [-8.91, 8.91, 18.73], [-0.0, 1.81, 19.76], [-8.93, 7.16, 20.35], [0.0, 0.02, 21.34], [-0.16, 1.79, 22.32], [-9.25, 7.16, 23.14], [-9.55, 8.93, 24.09], [-0.68, 1.89, 24.93], [1.76, 3.57, 7.39], [1.76, 5.35, 8.33], [-0.02, 5.36, 9.27], [1.76, 3.57, 10.0], [-0.02, 3.56, 10.97], [-0.0, 5.35, 11.97], [-8.91, 10.69, 12.57], [1.78, 5.35, 13.58], [0.0, 5.35, 14.62], [-8.91, 10.69, 15.12], [0.0, 3.56, 16.16], [0.0, 5.35, 17.19], [-8.91, 10.69, 17.69], [1.78, 5.35, 18.73], [0.01, 5.39, 19.76], [1.76, 3.59, 20.35], [-0.0, 3.57, 21.34], [-0.39, 5.35, 22.28], [1.43, 3.56, 23.15], [1.8, 5.34, 24.01], [-0.07, 5.39, 24.92], [1.76, 7.14, 7.39], [-1.8, 1.79, 8.33], [-0.02, 8.92, 9.27], [1.76, 7.14, 10.0], [-0.02, 7.13, 10.97], [-0.0, 8.91, 11.97], [1.78, 7.13, 12.57], [-1.78, 1.78, 13.58], [0.0, 8.91, 14.62], [1.78, 7.13, 15.12], [0.0, 7.13, 16.16], [0.0, 8.91, 17.19], [1.78, 7.13, 17.69], [-1.78, 1.78, 18.73], [-0.0, 8.95, 19.76], [1.77, 7.17, 20.36], [0.0, 7.12, 21.32], [-0.21, 8.92, 22.29], [1.41, 7.13, 23.15], [-2.48, 1.81, 24.0], [-0.65, 8.99, 24.98], [-0.88, 7.76, 48.61], [-0.49, 0.95, 48.06], [-4.68, 5.16, 47.27], [-5.25, 11.85, 47.36], [-2.65, 1.97, 46.77], [2.84, 5.96, 46.17], [-1.61, 10.3, 45.53], [-7.56, 6.32, 45.56], [0.69, 6.98, 44.86], [-9.62, 7.33, 44.27], [-4.1, 11.29, 42.91], [-3.72, 4.53, 42.27], [-6.19, 12.31, 41.67], [-1.41, 1.21, 41.5], [-5.92, 5.55, 40.99], [-0.4, 9.58, 40.39], [-8.47, 6.79, 39.87], [1.64, 6.4, 39.69], [-2.61, 10.6, 39.12], [-0.47, 7.4, 38.47], [-0.24, 0.74, 37.15], [-5.2, 11.8, 36.5], [-2.33, 1.75, 35.91], [-4.68, 4.91, 35.73], [-7.41, 12.82, 35.22], [-7.23, 6.16, 34.63], [0.73, 6.93, 34.11], [-1.63, 10.1, 33.92], [-9.44, 7.17, 33.35], [-3.73, 11.1, 32.71], [-3.57, 4.4, 31.36], [-1.4, 1.13, 30.85], [-5.56, 5.36, 29.95], [-6.19, 11.95, 30.03], [0.03, 9.26, 29.47], [1.9, 6.12, 28.99], [-2.48, 10.49, 28.17], [-8.38, 6.45, 28.39], [-0.2, 7.2, 27.64], [-10.35, 7.5, 27.08], [-2.66, 4.19, 48.61], [1.29, 4.51, 48.06], [-2.9, 8.72, 47.27], [-7.03, 8.28, 47.36], [-0.87, 5.54, 46.77], [1.05, 2.4, 46.17], [-3.4, 6.74, 45.53], [-5.78, 9.88, 45.56], [-1.09, 3.41, 44.86], [-7.84, 10.89, 44.27], [-5.88, 7.73, 42.91], [-1.93, 8.1, 42.27], [-7.97, 8.74, 41.67], [0.37, 4.77, 41.5], [-4.14, 9.11, 40.99], [-2.18, 6.02, 40.39], [-6.69, 10.36, 39.87], [-0.14, 2.83, 39.69], [-4.39, 7.03, 39.12], [-2.25, 3.84, 38.47], [1.54, 4.3, 37.15], [-6.99, 8.24, 36.5], [-0.55, 5.31, 35.91], [-2.9, 8.47, 35.73], [-9.19, 9.25, 35.22], [-5.45, 9.72, 34.63], [-1.05, 3.37, 34.11], [-3.41, 6.54, 33.92], [-7.66, 10.73, 33.35], [-5.52, 7.54, 32.71], [-1.81, 7.95, 31.34], [0.39, 4.73, 30.82], [-3.8, 8.93, 29.94], [-7.88, 8.54, 30.03], [-1.76, 5.7, 29.46], [0.16, 2.52, 28.87], [-4.27, 6.92, 28.17], [-6.75, 10.1, 28.17], [-1.99, 3.58, 27.61], [1.77, 3.98, 27.09]], "relaxed_positions_A": [[-5.37, 7.14, 7.39], [-5.37, 8.92, 8.33], [-7.15, 8.92, 9.27], [-5.37, 7.14, 10.0], [-7.15, 7.13, 10.97], [-7.13, 8.91, 11.97], [-5.34, 7.13, 12.57], [-5.35, 8.91, 13.58], [-7.13, 8.91, 14.62], [-5.35, 7.13, 15.12], [-7.13, 7.13, 16.16], [-7.13, 8.91, 17.19], [-5.35, 7.13, 17.69], [-5.35, 8.91, 18.73], [-7.13, 8.91, 19.73], [-5.36, 7.14, 20.32], [-7.12, 7.16, 21.31], [-7.26, 8.95, 22.25], [-5.67, 7.14, 23.07], [-5.93, 8.95, 23.96], [-7.64, 8.9, 24.9], [-5.37, 10.7, 7.39], [-5.37, 12.48, 8.33], [-7.15, 12.48, 9.27], [-5.37, 10.7, 10.0], [-7.15, 10.69, 10.97], [-7.13, 12.48, 11.97], [-5.34, 10.69, 12.57], [-5.35, 12.47, 13.58], [-7.13, 12.47, 14.62], [-5.35, 10.69, 15.12], [-7.13, 10.69, 16.16], [-7.13, 12.47, 17.19], [-5.35, 10.69, 17.69], [-5.35, 12.47, 18.73], [-7.13, 12.48, 19.75], [-5.37, 10.71, 20.31], [-7.12, 10.74, 21.32], [-7.57, 12.5, 22.26], [-5.65, 10.75, 23.05], [-5.27, 12.51, 23.98], [-7.09, 12.44, 24.86], [-1.81, 3.57, 7.39], [-1.8, 5.35, 8.33], [-3.59, 5.36, 9.27], [-1.8, 3.57, 10.0], [-3.59, 3.56, 10.97], [-3.57, 5.35, 11.97], [-1.78, 3.56, 12.57], [-1.78, 5.35, 13.58], [-3.56, 5.35, 14.62], [-1.78, 3.56, 15.12], [-3.56, 3.56, 16.16], [-3.56, 5.35, 17.19], [-1.78, 3.56, 17.69], [-1.78, 5.35, 18.73], [-3.56, 5.34, 19.75], [-1.79, 3.56, 20.33], [-3.56, 3.57, 21.31], [-3.93, 5.35, 22.26], [-2.18, 3.56, 23.07], [-1.82, 5.34, 23.96], [-3.62, 5.38, 24.94], [-1.81, 7.14, 7.39], [-1.8, 8.92, 8.33], [-3.59, 8.92, 9.27], [-1.8, 7.14, 10.0], [-3.59, 7.13, 10.97], [-3.57, 8.91, 11.97], [-1.78, 7.13, 12.57], [-1.78, 8.91, 13.58], [-3.56, 8.91, 14.62], [-1.78, 7.13, 15.12], [-3.56, 7.13, 16.16], [-3.56, 8.91, 17.19], [-1.78, 7.13, 17.69], [-1.78, 8.91, 18.73], [-3.57, 8.92, 19.75], [-1.8, 7.14, 20.34], [-3.57, 7.13, 21.33], [-3.79, 8.93, 22.28], [-2.16, 7.14, 23.1], [-2.45, 8.93, 24.0], [-4.16, 8.95, 24.97], [-1.81, 10.7, 7.39], [-5.37, 5.35, 8.33], [-7.15, 5.36, 9.27], [-1.8, 10.7, 10.0], [-3.59, 10.69, 10.97], [-7.13, 5.35, 11.97], [-5.34, 3.56, 12.57], [-5.35, 5.35, 13.58], [-7.13, 5.35, 14.62], [-5.35, 3.56, 15.12], [-3.56, 10.69, 16.16], [-7.13, 5.35, 17.19], [-5.35, 3.56, 17.69], [-5.35, 5.35, 18.73], [-7.13, 5.36, 19.75], [-5.38, 3.58, 20.33], [-3.58, 10.72, 21.33], [-7.47, 5.39, 22.27], [-2.16, 10.71, 23.08], [-5.34, 5.36, 23.97], [-7.12, 5.36, 24.96], [-8.94, 7.14, 7.39], [-8.93, 8.92, 8.33], [-0.02, 1.79, 9.27], [-8.93, 7.14, 10.0], [3.54, 7.13, 10.97], [-0.0, 1.78, 11.97], [-8.91, 7.13, 12.57], [-8.91, 8.91, 13.58], [0.0, 1.78, 14.62], [-8.91, 7.13, 15.12], [0.0, 0.0, 16.16], [0.0, 1.78, 17.19], [-8.91, 7.13, 17.69], [-8.91, 8.91, 18.73], [-0.0, 1.79, 19.75], [-8.93, 7.14, 20.34], [0.0, 0.02, 21.34], [-0.18, 1.78, 22.31], [-9.25, 7.17, 23.12], [-9.55, 8.92, 24.11], [-0.7, 1.88, 24.9], [1.76, 3.57, 7.39], [1.76, 5.35, 8.33], [-0.02, 5.36, 9.27], [1.76, 3.57, 10.0], [-0.02, 3.56, 10.97], [-0.0, 5.35, 11.97], [-8.91, 10.69, 12.57], [1.78, 5.35, 13.58], [0.0, 5.35, 14.62], [-8.91, 10.69, 15.12], [0.0, 3.56, 16.16], [0.0, 5.35, 17.19], [-8.91, 10.69, 17.69], [1.78, 5.35, 18.73], [0.01, 5.37, 19.75], [1.76, 3.57, 20.34], [0.0, 3.55, 21.34], [-0.42, 5.33, 22.25], [1.43, 3.55, 23.13], [1.79, 5.32, 24.01], [-0.09, 5.39, 24.89], [1.76, 7.14, 7.39], [-1.8, 1.79, 8.33], [-0.02, 8.92, 9.27], [1.76, 7.14, 10.0], [-0.02, 7.13, 10.97], [-0.0, 8.91, 11.97], [1.78, 7.13, 12.57], [-1.78, 1.78, 13.58], [0.0, 8.91, 14.62], [1.78, 7.13, 15.12], [0.0, 7.13, 16.16], [0.0, 8.91, 17.19], [1.78, 7.13, 17.69], [-1.78, 1.78, 18.73], [-0.01, 8.94, 19.74], [1.76, 7.16, 20.34], [-0.0, 7.1, 21.33], [-0.23, 8.9, 22.27], [1.38, 7.12, 23.13], [-2.5, 1.79, 24.0], [-0.67, 8.98, 24.95], [-0.87, 7.75, 48.64], [-0.48, 0.94, 48.09], [-4.67, 5.15, 47.3], [-5.24, 11.84, 47.39], [-2.64, 1.96, 46.8], [2.85, 5.95, 46.2], [-1.6, 10.29, 45.55], [-7.55, 6.31, 45.59], [0.71, 6.97, 44.89], [-9.61, 7.32, 44.3], [-4.09, 11.28, 42.94], [-3.71, 4.52, 42.3], [-6.18, 12.3, 41.7], [-1.4, 1.2, 41.53], [-5.91, 5.54, 41.02], [-0.39, 9.57, 40.42], [-8.46, 6.78, 39.9], [1.65, 6.39, 39.72], [-2.6, 10.59, 39.15], [-0.45, 7.39, 38.5], [-0.23, 0.73, 37.18], [-5.19, 11.79, 36.53], [-2.32, 1.74, 35.94], [-4.67, 4.9, 35.76], [-7.4, 12.81, 35.25], [-7.22, 6.15, 34.66], [0.75, 6.92, 34.14], [-1.62, 10.09, 33.95], [-9.43, 7.16, 33.38], [-3.72, 11.09, 32.74], [-3.53, 4.36, 31.38], [-1.39, 1.1, 30.79], [-5.57, 5.36, 30.06], [-6.28, 11.97, 30.03], [-0.02, 9.26, 29.47], [1.85, 6.12, 28.98], [-2.46, 10.47, 28.28], [-8.41, 6.46, 28.42], [-0.25, 7.2, 27.64], [-10.34, 7.46, 27.03], [-2.65, 4.18, 48.64], [1.31, 4.5, 48.09], [-2.89, 8.71, 47.3], [-7.02, 8.27, 47.39], [-0.86, 5.53, 46.8], [1.06, 2.39, 46.2], [-3.38, 6.73, 45.55], [-5.77, 9.87, 45.59], [-1.08, 3.4, 44.89], [-7.83, 10.88, 44.3], [-5.87, 7.72, 42.94], [-1.92, 8.09, 42.3], [-7.96, 8.73, 41.7], [0.38, 4.76, 41.53], [-4.13, 9.1, 41.02], [-2.17, 6.01, 40.42], [-6.68, 10.35, 39.9], [-0.13, 2.82, 39.72], [-4.38, 7.02, 39.15], [-2.24, 3.83, 38.5], [1.55, 4.29, 37.18], [-6.97, 8.23, 36.53], [-0.54, 5.3, 35.94], [-2.89, 8.46, 35.76], [-9.18, 9.24, 35.25], [-5.44, 9.71, 34.66], [-1.04, 3.36, 34.14], [-3.4, 6.53, 33.95], [-7.65, 10.72, 33.38], [-5.51, 7.53, 32.74], [-1.75, 7.9, 31.36], [0.39, 4.67, 30.77], [-3.8, 8.93, 30.07], [-8.01, 8.6, 30.06], [-1.81, 5.71, 29.48], [0.11, 2.51, 28.81], [-4.26, 6.93, 28.28], [-6.83, 10.09, 28.17], [-2.06, 3.59, 27.58], [1.71, 3.97, 27.03]], "largest_force_eV_per_A": 0.071}, "run_times": ["structure search with the learned potential PET-MAD and D3 (248 atoms): 539 s on 16 vCPUs (Intel Xeon).", "r²SCAN+rVV10 potentials and edges of a bulk crystal in our DFT code, 2 runs (6 to 10 atoms): 4 to 6 s each on 16 vCPUs (AMD EPYC).", "HSE06 band edges of a bulk crystal in our DFT code, 2 runs (6 to 10 atoms): 7 to 19 s each on 16 vCPUs (AMD EPYC).", "r²SCAN+rVV10 relaxation of a slab in our DFT code, 3 runs (80 to 248 atoms): 162 to 2,210 s each on 16 vCPUs (AMD EPYC, Intel Xeon).", "r²SCAN+rVV10 single point of a slab in our DFT code, 3 runs (80 to 248 atoms): 83 to 705 s each on 16 vCPUs (AMD EPYC)."]}